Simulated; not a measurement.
{"title": "A surface atom takes a neighbour's end group (the surface: Ge(111), with one Cl on each top Ge atom; the site: 1; the atom's end groups: Cl₃; the atom's bonds to the solid: 1; the earlier steps: 2 × Cl₂; the group that moves: Cl)", "sort": "a surface atom takes a neighbour's end group", "series": [{"series": "A surface atom takes a neighbour's end group (the atom's end groups: Cl₃; the atom's bonds to the solid: 1; the earlier steps: 2 × Cl₂; the group that moves: Cl)", "what_changes": "the surface and its site", "here": "Ge(111), with one Cl on each top Ge atom; site 1; (*Ge)GeCl₃"}, {"series": "A surface atom takes a neighbour's end group (the surface: Ge(111), with one X on each top Ge atom; the site: 1; the atom's end groups: X₃; the atom's bonds to the solid: 1; the earlier steps: 2 × X₂; the group that moves: X)", "what_changes": "the halogen X", "here": "Cl"}], "method": "The structures were to be converged with r²SCAN+rVV10 on a slab, in the DFT code, after any search for them with a learned potential.", "no_result": "The step wasn't searched, since the product of the earlier step (*Ge)₃GeCl + Cl₂(g) → (*Ge)₂GeCl₂ + *GeCl rearranged as it relaxed. ", "run_times": ["search for the lowest product with the learned potential PET-MAD and D3(BJ), 2 runs (74 atoms): 230 to 250 s each on 16 vCPUs (AMD EPYC).", "r²SCAN+rVV10 relaxation, with the learned potential PET-MAD choosing the steps, 3 runs (72 to 74 atoms): 84 to 90 s each on 16 vCPUs (AMD EPYC, Intel Xeon).", "r²SCAN+rVV10 single point, with a search for lower electronic states, 3 runs (72 to 74 atoms): 91 to 204 s each on 16 vCPUs (AMD EPYC, Intel Xeon).", "r²SCAN+rVV10 relaxation of a molecule in the DFT code, with the learned potential PET-MAD choosing the steps (2 atoms): 10 s on 8 vCPUs (AMD EPYC).", "r²SCAN+rVV10 single point of a molecule in the DFT code, with a search for lower electronic states (2 atoms): 13 s on 8 vCPUs (AMD EPYC)."]}